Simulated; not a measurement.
{"property": "nucleation of a metal on a surface: a small cluster, flat against heaped", "metal": "Cu", "atoms": 5, "substrate": "bare monoclinic ZrO₂(-111)", "series": ["Cu clusters on bare monoclinic ZrO₂(-111), by the number of atoms", "Clusters of 5 atoms on bare monoclinic ZrO₂(-111), by the metal", "Clusters of 5 Cu atoms, by the substrate"], "slab": "The slab was cut from the bulk crystal, with 3 trilayers, of which the lowest is held. Its back is bare and relaxed. Its cell has 108 atoms.", "method": "Plane-wave PAW DFT, with a dipole correction, a 2×2 k-mesh and 0.03 eV of Gaussian smearing, from which the energies are extrapolated to none. r²SCAN+rVV10 (cutoff 570 eV) chose the structures. PBEsol (510 eV) and rev-vdW-DF2 (510 eV) relaxed those again wherever they give a value, with no wider search. All are on r²SCAN+rVV10's lattice. In the DFT code each final energy had a search for lower electronic states with collinear spins, which doesn't try every magnetic order. There is no spin–orbit, zero-point or thermal term, and no vibrations were calculated. The free atom is in each method's lowest state, which needn't be the real atom's.", "search": "The learned potentials PET-MAD-S v1.6.0 and PET-OMat-S v1.0.0 (with D3) and a third one relaxed 490 random, grown and altered starts, and any that split or came within 4.3 Å of its periodic image was dropped. r²SCAN+rVV10 at 450 eV on a 1×1 k-mesh shifted off Γ began to relax 23 of their low structures, and went on with 7, of which 5 had the full settings. A potential also chose some of the relaxations' steps, but every structure here ends on DFT's own forces (at most 0.06 eV/Å, or 0.08 in the other relaxed methods).", "definitions": "A cluster is heaped if an atom sits on top of others, or stands over 1.2 Å above one and clearly further from the slab, so an upright one counts. Any other is called flat, and can be tilted, puckered or even three-dimensional. Either may be a saddle. One under which a bond of the slab has parted counts apart, as reacted. Reactions, alloying and defects weren't searched for. But for their difference, the energies are of the lower of flat and heaped, and a positive binding is a gain.", "known_errors": "This method missed our own marks against measurements. In r²SCAN+rVV10, dimers' binding on metals had a median error of 47% (0.09 eV; always guessing the measured median gives 34%), too strong in 6 of 14, with the right sign in 10 of 11 changes over 0.1 eV. Lone atoms' binding, nearly all on metals, had a median error of 26% (0.53 eV; always guessing the measured median gives 15%), too strong in 21 of 26, with the right sign in 48 of 62 changes over 0.1 eV. Whether the flat cluster of six is the lower gave the observed wetting in 50 of 59 pairs, and wrongly said 'wets' in 9 and 'does not wet' in 0, while guessing that metals alone are wetted gets 50. No nitride, silica or passivated face was among these. A search of twice the effort from another seed, on 25 random pairs of this sort, ended over 0.1 eV lower for 8 of 129 structures and as much higher for 1 (by at most 1.2 eV, or 11% of that one's binding against free atoms). It found 6 forms that the first hadn't, and missed 3. With a denser mesh (and a metal one layer thicker) or a wider sheet, the binding per atom of 12 clusters of four against free atoms moved by at most 0.09 eV (2%). Heaped less flat moved by at most 0.11 eV (10% of its mean size), but for one case whose new search missed the lowest heap, by 2.0 eV.", "energies_eV": {"heaped less flat, for the whole cluster (positive if flat is lower)": {"r²SCAN+rVV10": 0.58, "PBEsol": 0.56, "rev-vdW-DF2": 0.42}, "binding per atom, against lone adatoms": {"r²SCAN+rVV10": 1.17, "PBEsol": 1.3, "rev-vdW-DF2": 1.14}, "binding of the last atom, against a lone adatom": {"r²SCAN+rVV10": 1.4, "PBEsol": 1.54, "rev-vdW-DF2": 1.27}, "energy per atom over the bulk metal": {"r²SCAN+rVV10": 1.33, "PBEsol": 1.33, "rev-vdW-DF2": 1.21}, "binding per atom, against free atoms": {"r²SCAN+rVV10": 2.8, "PBEsol": 2.74, "rev-vdW-DF2": 2.39}, "binding against two clusters, of 3 and 2 atoms": {"r²SCAN+rVV10": 1.6, "PBEsol": 1.61, "rev-vdW-DF2": 1.25}}, "agreement_on_the_sign": {"heaped less flat, for the whole cluster (positive if flat is lower)": "all 3 methods agree", "binding per atom, against lone adatoms": "all 3 methods agree"}, "reacted_over_the_lowest_intact_in_r²SCAN+rVV10_eV": 0.07, "structures_in_r²SCAN+rVV10": {"surface_cell_ang": [[11.97, 0.0], [-4.98, 11.11]], "flat": {"shape": "planar", "raised_atoms": 0, "distances_between_neighbours_ang": [2.28, 2.29, 2.35, 2.37, 2.39, 2.41, 2.47], "each_atom's_nearest_in_the_slab_ang": ["O 1.91", "Zr 2.97, O 3.09, O 3.40", "O 1.97", "O 1.90", "O 2.09"], "heights_over_the_clean_slab's_highest_atom_but_H_ang": [0.96, 1.51, 1.02, 0.98, 0.94], "largest_move_of_a_slab_atom_but_H_ang": 0.45, "bader_charge_e": 0.24, "atoms'_Hirshfeld_moments_muB": [0.0, -0.2, -0.1, -0.1, -0.2], "moment_of_the_cell_muB": -1.0, "highest_filled_and_lowest_empty_level_on_the_mesh_from_the_vacuum_eV": [-4.37, -3.83], "binding_within_the_cluster_lifted_off_and_frozen_eV": 9.16, "binding_of_that_frozen_cluster_to_the_slab_eV": 4.84, "distance_to_its_periodic_image_ang": 7.9, "atoms_from_its_middle_ang": ["Cu -0.45 -2.41 -0.12", "Cu -0.68 -0.12 0.43", "Cu 1.40 -0.96 -0.06", "Cu -1.30 2.01 -0.10", "Cu 1.03 1.48 -0.14"], "nearest_slab_atoms_ang": ["O -0.99 3.62 -1.07", "O -1.56 -3.67 -1.04", "O 2.27 -1.11 -1.82", "O 2.01 2.82 -1.42", "O -1.13 1.23 -2.66", "Zr 0.07 -0.59 -2.40", "O -1.89 -1.16 -2.22", "Zr 3.23 0.87 -1.93", "O -3.69 2.73 -1.62", "Zr 0.18 2.82 -2.60", "O 0.52 -2.62 -3.01", "O 1.35 0.97 -3.19", "Zr -3.09 0.61 -2.24", "O 1.36 -4.69 -1.55", "Zr -0.48 -4.56 -2.57", "Zr 2.61 -3.13 -2.24", "Zr -3.17 -2.82 -2.01"]}, "heaped": {"shape": "three-dimensional", "raised_atoms": 1, "distances_between_neighbours_ang": [2.25, 2.31, 2.32, 2.35, 2.36, 2.38, 2.39], "each_atom's_nearest_in_the_slab_ang": ["Zr 2.89, O 3.01", "O 1.86", "O 1.89", "O 1.92", "O 4.15"], "heights_over_the_clean_slab's_highest_atom_but_H_ang": [1.44, 1.16, 1.11, 0.82, 3.14], "largest_move_of_a_slab_atom_but_H_ang": 0.55, "bader_charge_e": 0.19, "atoms'_Hirshfeld_moments_muB": [-0.1, -0.1, -0.1, 0.0, -0.4], "moment_of_the_cell_muB": -1.0, "highest_filled_and_lowest_empty_level_on_the_mesh_from_the_vacuum_eV": [-3.93, -3.4], "binding_within_the_cluster_lifted_off_and_frozen_eV": 8.3, "binding_of_that_frozen_cluster_to_the_slab_eV": 5.12, "distance_to_its_periodic_image_ang": 8.0, "atoms_from_its_middle_ang": ["Cu -0.57 0.53 -0.09", "Cu -0.38 -1.83 -0.37", "Cu 1.51 -0.50 -0.42", "Cu -0.98 2.64 -0.71", "Cu 0.43 -0.84 1.60"], "nearest_slab_atoms_ang": ["O -1.41 -2.89 -1.50", "O 2.39 -0.22 -2.07", "O -0.77 4.37 -1.53", "O -0.94 2.06 -3.23", "Zr 0.23 0.23 -2.85", "Zr 0.41 3.64 -3.06", "O -3.47 3.56 -2.09", "Zr -2.88 1.44 -2.69", "O -1.71 -0.37 -2.73", "Zr 2.80 -2.29 -2.68", "O 1.57 -3.86 -2.01", "Zr -0.28 -3.75 -3.03", "O 0.75 -1.77 -3.45", "Zr -2.99 -2.00 -2.48"]}, "reacted": {"shape": "planar", "distances_between_neighbours_ang": [2.32, 2.34, 2.36, 2.36, 2.4, 2.4, 2.44], "each_atom's_nearest_in_the_slab_ang": ["Zr 2.94, O 3.19, O 3.23, O 3.35", "O 1.90", "O 1.94", "Zr 2.74, O 2.85", "O 1.90"], "heights_over_the_clean_slab's_highest_atom_but_H_ang": [1.58, 1.0, 0.98, 1.36, 1.04], "slab_bonds_parted": {"O–Zr": 1}, "largest_move_of_a_slab_atom_but_H_ang": 0.86, "bader_charge_e": 0.24, "atoms'_Hirshfeld_moments_muB": [0.2, 0.2, 0.2, 0.2, 0.0], "moment_of_the_cell_muB": 1.0, "highest_filled_and_lowest_empty_level_on_the_mesh_from_the_vacuum_eV": [-4.23, -3.63], "distance_to_its_periodic_image_ang": 7.6, "atoms_from_its_middle_ang": ["Cu -0.67 -0.32 0.39", "Cu 0.43 -2.42 -0.19", "Cu 0.48 1.60 -0.21", "Cu 1.67 -0.46 0.17", "Cu -1.92 1.60 -0.15"], "nearest_slab_atoms_ang": ["O -2.61 3.01 -1.23", "O -0.16 -3.96 -1.14", "O 0.43 3.29 -1.16", "O 0.26 0.86 -2.60", "O -0.51 -1.61 -2.52", "Zr -1.64 0.05 -2.36", "Zr 1.50 -0.92 -2.53", "O 3.50 -1.37 -1.82", "Zr 1.56 2.53 -2.70", "Zr -1.83 -3.24 -2.12", "O -2.92 -1.43 -1.65", "O 1.90 -2.92 -3.14", "O -3.59 0.85 -3.00"]}}, "lone_adatom": {"binding_against_the_free_atom_eV": {"r²SCAN+rVV10": 1.63, "PBEsol": 1.44, "rev-vdW-DF2": 1.24}, "in_r²SCAN+rVV10": {"each_atom's_nearest_in_the_slab_ang": ["O 1.88"], "heights_over_the_clean_slab's_highest_atom_but_H_ang": [0.86], "largest_move_of_a_slab_atom_but_H_ang": 0.34, "bader_charge_e": 0.1, "atoms'_Hirshfeld_moments_muB": [0.6], "moment_of_the_cell_muB": 1.0, "highest_filled_and_lowest_empty_level_on_the_mesh_from_the_vacuum_eV": [-4.63, -3.19]}}, "free_atom's_unpaired_electrons": {"r²SCAN+rVV10": 1.0, "PBEsol": 1.0, "rev-vdW-DF2": 1.0, "HSE06+D3(BJ)": 1.0}, "bulk_metal_cohesive_energy_eV": {"r²SCAN+rVV10": 4.14, "PBEsol": 4.08, "rev-vdW-DF2": 3.6}, "clean_slab_in_r²SCAN+rVV10": {"band_edges_from_the_vacuum_on_a_2x2_mesh_through_Gamma_eV": [-6.85, -2.73]}, "other_runs": "Those of the lone adatom, the clean slab and the other references are in this pair's record of two atoms, and each smaller cluster's in its own.", "run_times": ["relaxations with a learned potential, and not DFT, 5 runs (113 atoms): 1 to 20 s each on one shared H100.", "search for a cluster's structures on the learned potential PET-MAD-S v1.6.0 (113 atoms): 1,182 s on 8 vCPUs (AMD EPYC).", "search for a cluster's structures on the learned potential PET-OMat-S v1.0.0 (113 atoms): 588 s on 8 vCPUs (AMD EPYC).", "r²SCAN+rVV10 points of a first look at a cluster, in the DFT code, 11 runs (113 atoms): 134 to 374 s each on 8 vCPUs (AMD EPYC, AMD EPYC 9755, Intel Xeon).", "r²SCAN+rVV10 points of a first look at a cluster (first steps chosen on PET-MAD-S v1.6.0, corrected to them), in the DFT code, 7 runs (113 atoms): 173 to 468 s each on 8 vCPUs (AMD EPYC, AMD EPYC 9755, Intel Xeon).", "r²SCAN+rVV10 points of a first look at a cluster (first steps chosen on PET-OMat-S v1.0.0, corrected to them), in the DFT code, 5 runs (113 atoms): 177 to 688 s each on 8 vCPUs (AMD EPYC, AMD EPYC 9755, Intel Xeon).", "r²SCAN+rVV10 points that relax a cluster (first steps chosen on PET-OMat-S v1.0.0, corrected to them), in the DFT code, 3 runs (113 atoms): 309 to 719 s each on 8 vCPUs (AMD EPYC, Intel Xeon).", "r²SCAN+rVV10 points that relax a cluster, in the DFT code, 3 runs (113 atoms): 621 to 778 s each on 8 vCPUs (AMD EPYC 9755, Intel Xeon).", "r²SCAN+rVV10 points that relax a cluster (first steps chosen on PET-MAD-S v1.6.0, corrected to them), in the DFT code (113 atoms): 255 s on 8 vCPUs (AMD EPYC 9755).", "r²SCAN+rVV10 points that relax a cluster, with the search for lower states (first steps chosen on PET-OMat-S v1.0.0, corrected to them), in the DFT code, 3 runs (113 atoms): 946 to 1,501 s each on 16 vCPUs (AMD EPYC, Intel Xeon, Intel Xeon 6975P-C).", "r²SCAN+rVV10 points that relax a cluster, with the search for lower states, in the DFT code, 2 runs (113 atoms): 1,037 to 2,170 s each on 16 vCPUs (AMD EPYC, Intel Xeon).", "PBEsol points that relax a cluster, with the search for lower states (first steps chosen on PET-OMat-S v1.0.0, corrected to them), in the DFT code, 2 runs (113 atoms): 332 to 477 s each on 16 vCPUs (AMD EPYC, Intel Xeon).", "rev-vdW-DF2 points that relax a cluster, with the search for lower states (first steps chosen on PET-OMat-S v1.0.0, corrected to them), in the DFT code, 2 runs (113 atoms): 302 to 1,831 s each on 16 vCPUs (AMD EPYC, Intel Xeon).", "r²SCAN+rVV10 single points of a cluster lifted off its slab, with the search for lower states, in the DFT code, 2 runs (5 atoms): 173 to 341 s each on 8 vCPUs (AMD EPYC, Intel Xeon)."]}